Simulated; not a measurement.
{"series": "Crystals of C and V", "what_changes": "the composition, and with it the structure", "about": "These values are gathered from the members' own records, and the series may have further members that aren't given here. A pair of members is compared in the methods that have both. The methods disagree on it if two put it in opposite orders, each by more than any stated margin, and it's otherwise too close to tell if one is within that margin. Signs are counted likewise. A percentage is null where the mean size is within the margin. Agreement between methods doesn't show that they're right.", "quantities": [{"quantity": "the static energy of formation from the elements, in eV an atom", "methods_and_checks": ["Plane-wave PAW DFT, with no Hubbard U or spin–orbit coupling. rev-vdW-DF2 made the structures, and the other functionals are single points on those. Each energy had a search for lower electronic states, and is extrapolated to no smearing. optB88-vdW is close kin to rev-vdW-DF2, so their agreement shows little, and RPBE has no dispersion, which leaves layered and molecular crystals strained or unbound. C is counted from graphite. This sort of solid hasn't been checked against measurements here."], "members": [{"member": "VC in Fm-3m (225)", "rev-vdW-DF2": -0.517, "r²SCAN+rVV10": -0.566, "optB88-vdW": -0.501, "RPBE": -0.41}, {"member": "V8C7 in P4_332 (212)", "rev-vdW-DF2": -0.613, "r²SCAN+rVV10": -0.667, "optB88-vdW": -0.598, "RPBE": -0.528}, {"member": "V6C5 in P3_112 (151)", "rev-vdW-DF2": -0.628, "r²SCAN+rVV10": -0.684, "optB88-vdW": -0.613, "RPBE": -0.55}, {"member": "V2C in Pbcn (60)", "rev-vdW-DF2": -0.523, "r²SCAN+rVV10": -0.578, "optB88-vdW": -0.511, "RPBE": -0.484}], "agreement": {"margin": 0.01, "all methods": {"on_each_member's_sign": {"agree": 4, "disagree": 0}, "on_each_pair's_order": {"agree": 5, "disagree": 0, "too_close_to_tell": 1}}, "r²SCAN+rVV10 against rev-vdW-DF2": {"on_each_member's_sign": {"agree": 4, "disagree": 0}, "on_each_pair's_order": {"agree": 5, "disagree": 0, "too_close_to_tell": 1}, "mean_difference": -0.0535, "mean_absolute_difference_as_percent_of_the_mean_size": 9.4, "mean_absolute_difference_in_changes_between_members_as_percent_of_their_mean_size": 5.2}, "optB88-vdW against rev-vdW-DF2": {"on_each_member's_sign": {"agree": 4, "disagree": 0}, "on_each_pair's_order": {"agree": 5, "disagree": 0, "too_close_to_tell": 1}, "mean_difference": 0.0145, "mean_absolute_difference_as_percent_of_the_mean_size": 2.5, "mean_absolute_difference_in_changes_between_members_as_percent_of_their_mean_size": 2.8}, "RPBE against rev-vdW-DF2": {"on_each_member's_sign": {"agree": 4, "disagree": 0}, "on_each_pair's_order": {"agree": 5, "disagree": 0, "too_close_to_tell": 1}, "mean_difference": 0.0772, "mean_absolute_difference_as_percent_of_the_mean_size": 13.5, "mean_absolute_difference_in_changes_between_members_as_percent_of_their_mean_size": 49.9}}}]}